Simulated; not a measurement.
{"material": "I4₁/a CaWO₄(001) on Pm-3m LaAlO₃(100)", "family": "junctions of semiconductors and insulators", "design": {"substrate": "LaAlO3 Pm-3m", "film": "CaWO4", "fit": 1}, "method": "One abrupt interface between two stoichiometric slabs in vacuum, at 0 K, with the film strained to the substrate. Indices are on the axes of each space group's standard setting. Each crystal was relaxed beforehand in r²SCAN+rVV10 in VASP. The learned potential PET-MAD ranked its faces and endings, and with D3 chose the arrangement, and but for magnetic metals and some other magnets set the film's thinning and inner displacements and each slab's far face, which DFT holds as they are. r²SCAN+rVV10 in our DFT code (PAW, 480 eV, dipole correction) relaxed up to 6 Å on each side of the interface, and the same atoms of each slab alone, for up to three pairs of endings. The values are those of the pair with the highest work of separation less the cost of its two cuts, which is the potential's less what the bare slabs gain in DFT. Band edges are those of the unstrained bulk crystals in HSE06, plus any spin–orbit shift from r²SCAN in VASP, lined up by the atoms' potentials in each slab's middle, and followed to the interface along any field there.", "check_against_measurements": {"summary": "The valence offsets were compared with published measurements on 103 pairs, whatever face was measured, and the conduction offsets on 40, many of them derived from measured gaps. They were 0.91 and 0.93 eV off (root mean square). Half of the valence offsets were within 0.38 eV, but 19 missed by over 1 eV, and the worst by 3.9 eV. Sorted afterwards, those with a face that is said to be made neutral by a partly filled plane, or with a warning of a field, did no better than predicting no change, and those with a gap of over 6 eV were about 1.2 eV off. The work and the dipole are unchecked. About a fifth of the library was added after this comparison: most of its magnets, ordered alloys and semimetals, every crystal of over 24 atoms, and those with Pr, Nd or a noble gas.", "properties": {"valence offset": {"bar": "missed, with a mean error in a change of 0.92 eV, against a bar of 0.35 and 1.76 for predicting no change", "least_change_taken_as_resolved": "0.95 eV"}, "conduction offset": {"bar": "missed, with a mean error in a change of 0.70 eV, against a bar of 0.35 and 1.42 for predicting no change", "least_change_taken_as_resolved": "0.95 eV"}}}, "known_limit": "Our DFT code often warns that a k-mesh, which is shifted off Γ, lacks the crystal's symmetry. For 107 bulk crystals with that warning, the HSE06 gaps were within 0.1 eV of VASP's. Its effect on the slabs is untested.", "warnings": ["Nothing tests how far the two crystals would react in time, or whether this interface could be grown. Other faces, endings or oxygen contents can give very different values."], "caution": "Some of these results are doubtful; see the notes after them.", "substrate": {"formula": "LaAlO3", "space_group": "Pm-3m", "lattice_lengths_A": [3.775, 3.775, 3.775], "face": "(100)", "cells_in_the_ending": 4, "outer_planes_before_relaxing": "Al₄O₇, La₄O₄ at 1.9 Å", "on_the_relaxed_bare_face": "each element's outermost atom lies at a depth of 0.0 Å for O, 0.1 Å for Al and 1.9 Å for La", "hse06_gap_eV": 4.87, "r2scan_rvv10_gap_without_spin_orbit_coupling_eV": 4.0, "spin_orbit_coupling_included": true, "bare_ionisation_energy_eV": 7.07, "bare_electron_affinity_eV": 2.2}, "film": {"formula": "CaWO4", "space_group": "I4_1/a", "lattice_lengths_A": [5.222, 5.222, 11.258], "face": "(001)", "cells_in_the_ending": 1, "outer_planes_before_relaxing": "O₂, CaW at 1.0 Å, O₂ at 2.0 Å, O₂ at 2.8 Å", "on_the_relaxed_bare_face": "each element's outermost atom lies at a depth of 0.0 Å for O, 1.0 Å for W and 1.0 Å for Ca", "note": "The lattice lengths are the unstrained crystal's, and the bare levels the strained film's.", "hse06_gap_eV": 5.58, "r2scan_rvv10_gap_without_spin_orbit_coupling_eV": 4.54, "spin_orbit_coupling_included": true, "bare_ionisation_energy_eV": 8.66, "bare_electron_affinity_eV": 3.08}, "fit": "2 cells of CaWO₄(001) on 4 of LaAlO₃(100), with [110] along [010], in 57.0 Å² and 184 atoms; the film is strained by +2.2% and +2.2% in the plane and −1.7% along its normal", "values": {"valence_offset_eV": -1.25, "conduction_offset_eV": -0.53, "work_of_separation_J_per_m2": 1.86, "shortest_distance_across_A": 1.82, "interface_dipole_eV": 0.35, "alignment": "staggered (type II), with the lower conduction edge in CaWO₄ and the higher valence edge in LaAlO₃"}, "standard_errors": {}, "definitions": {"valence_offset_eV": "The film's valence edge less the substrate's.", "conduction_offset_eV": "The film's conduction edge less the substrate's.", "work_of_separation_J_per_m2": "The energy to part the interface into two relaxed slabs, with the film still strained.", "shortest_distance_across_A": "The shortest distance between an atom of the substrate and one of the film.", "interface_dipole_eV": "How far joining raises the film's levels against the substrate's, from where a common vacuum level puts them."}, "search": ["the learned potential PET-MAD, with D3's dispersion, relaxed 48 placings of 3 pairs of endings, and has a work of separation of 1.86 J/m² for this one", "LaAlO₃(100) is made neutral by a partly filled outer plane, and ends, before relaxing and in 4 cells of its face, in Al₄O₇, La₄O₄ at 1.9 Å", "CaWO₄ ends, before relaxing and in one cell of its face, in O₂, CaW at 1.0 Å, O₂ at 2.0 Å, O₂ at 2.8 Å"], "other_endings": ["in the same DFT with LaAlO₃ ending in O, La₄O₄ at 1.9 Å, which ranks 0.22 J/m² behind: valence offset −1.67 eV, conduction offset −0.95 eV, dipole +0.78 eV and work of separation 1.63 J/m², with a bare ionisation energy of 6.21 eV for LaAlO₃ and W–O nearest across (its joined cell's furthest atom, of O, moved 1.28 Å; less sure, for a rearranged joined cell)", "in the same DFT with LaAlO₃ ending in La₂O₂, Al₄O₈ at 1.9 Å, which ranks 1.34 J/m² behind: valence offset −2.35 eV, conduction offset −1.64 eV, dipole +1.35 eV and work of separation 0.71 J/m², with a bare ionisation energy of 4.96 eV for LaAlO₃ and Ca–O nearest across (its joined cell's furthest atom, of O, moved 1.23 Å; less sure, for a rearranged joined cell and the start of a reaction or of mixing)"], "bonding": "shortest distance across 1.82 Å (O–Al, the film's atom first); contacts within 1.17 times their covalent radii and 0.7 Å of both atoms' shortest: O–Al 7.0 per nm² at 1.82–1.84 Å, W–O 3.5 per nm² at 2.07 Å, Ca–O 3.5 per nm² at 2.75 Å", "structure": {"cell_A": [[7.55, 0.0, 0.0], [0.0, 7.55, 0.0], [0.0, 0.0, 51.84]], "symbols": "O La O La O La O La O Al O O Al O O Al O O Al O O La O La O La O La O Al O O Al O O Al O O Al O O La O La O La O La O Al O O Al O O Al O O Al O O La O La O La O La O Al O O Al O O Al O O Al O O La O La O La O La O Al O O Al O Al O O Al O O O O Ca W O O O O Ca W O O O O Ca W O O O O Ca W O O O O Ca W O O O O Ca W O O O O Ca W O O O O Ca W O O O O Ca W O O O O Ca W O O O O Ca W O O O O Ca W O O O O Ca W O O O O Ca W O O", "substrate_atoms": 100, "positions_from_the_learned_potential_A": [[5.66, 3.78, 6.62], [7.52, 7.55, 8.19], [5.66, 6.03, 8.07], [7.4, 3.78, 7.91], [5.66, 1.52, 8.07], [3.81, 7.55, 8.19], [1.88, 5.67, 7.92], [3.93, 3.77, 7.91], [1.89, 1.88, 7.92], [5.66, 5.68, 9.93], [7.55, 5.67, 9.91], [5.66, 7.55, 10.19], [5.66, 1.86, 9.93], [7.55, 1.87, 9.9], [5.66, 3.77, 9.7], [1.89, 5.62, 9.85], [3.77, 5.67, 9.9], [1.89, 0.0, 9.89], [1.89, 1.93, 9.85], [3.77, 1.87, 9.91], [1.89, 3.77, 9.99], [0.03, 0.0, 11.83], [5.66, 5.54, 11.8], [0.01, 3.78, 11.8], [5.66, 2.01, 11.8], [3.74, 0.0, 11.83], [1.89, 5.69, 11.8], [3.76, 3.78, 11.79], [1.89, 1.85, 11.8], [5.66, 5.66, 13.69], [0.0, 5.66, 13.69], [5.66, 0.0, 13.69], [5.66, 1.89, 13.69], [0.0, 1.89, 13.69], [5.66, 3.77, 13.69], [1.89, 5.66, 13.69], [3.77, 5.66, 13.69], [1.89, 0.0, 13.69], [1.89, 1.89, 13.69], [3.77, 1.89, 13.69], [1.89, 3.77, 13.69], [0.0, 0.0, 15.58], [5.66, 5.66, 15.58], [0.0, 3.77, 15.58], [5.66, 1.89, 15.58], [3.77, 0.0, 15.58], [1.89, 5.66, 15.58], [3.77, 3.77, 15.58], [1.89, 1.89, 15.58], [5.66, 5.66, 17.47], [0.0, 5.66, 17.47], [5.66, 0.0, 17.47], [5.66, 1.89, 17.47], [0.0, 1.89, 17.47], [5.66, 3.77, 17.47], [1.89, 5.66, 17.47], [3.77, 5.66, 17.47], [1.89, 0.0, 17.47], [1.89, 1.89, 17.47], [3.77, 1.89, 17.47], [1.89, 3.77, 17.47], [0.0, 0.0, 19.35], [5.66, 5.66, 19.35], [0.0, 3.77, 19.35], [5.66, 1.89, 19.35], [3.77, 0.0, 19.35], [1.89, 5.66, 19.35], [3.77, 3.77, 19.35], [1.89, 1.89, 19.35], [5.68, 5.63, 21.25], [7.54, 5.68, 21.18], [5.66, 0.0, 21.35], [5.65, 1.92, 21.25], [7.54, 1.87, 21.28], [5.67, 3.77, 21.12], [1.87, 5.67, 21.21], [3.78, 5.66, 21.28], [1.9, 7.55, 21.18], [1.9, 1.88, 21.21], [3.78, 1.89, 21.18], [1.88, 3.77, 21.2], [0.07, 7.55, 23.14], [5.77, 5.4, 23.19], [0.09, 3.75, 23.11], [5.56, 2.15, 23.19], [3.7, 0.01, 23.14], [1.81, 5.67, 23.07], [3.69, 3.8, 23.11], [1.97, 1.88, 23.07], [5.61, 5.82, 24.97], [7.52, 5.59, 25.17], [5.67, 0.0, 24.75], [5.72, 1.73, 24.97], [7.51, 1.97, 24.91], [1.95, 5.66, 24.96], [3.81, 5.6, 24.91], [1.88, 0.0, 24.74], [1.82, 1.9, 24.96], [3.81, 1.95, 25.17], [1.89, 3.78, 24.77], [0.19, 0.43, 45.22], [7.36, 3.33, 45.22], [7.55, 5.66, 44.2], [3.77, 5.66, 44.24], [5.35, 5.94, 43.36], [2.2, 5.38, 43.36], [0.39, 7.26, 42.46], [7.16, 4.06, 42.47], [1.89, 3.77, 41.55], [1.89, 0.0, 41.52], [5.33, 5.24, 40.55], [2.21, 6.09, 40.54], [0.3, 4.21, 39.73], [7.24, 7.12, 39.72], [3.78, 5.66, 38.73], [0.0, 5.66, 38.73], [1.46, 5.97, 37.73], [6.1, 5.36, 37.73], [0.43, 3.47, 36.96], [7.12, 0.31, 36.96], [1.89, 0.0, 35.96], [1.89, 3.78, 35.97], [1.58, 5.23, 34.97], [5.97, 6.1, 34.96], [0.3, 0.43, 34.2], [7.24, 3.35, 34.19], [0.0, 5.66, 33.2], [3.78, 5.66, 33.19], [5.23, 5.97, 32.2], [2.32, 5.36, 32.2], [0.37, 7.18, 31.36], [7.17, 4.13, 31.35], [1.89, 3.78, 30.37], [1.89, 0.0, 30.48], [5.31, 5.26, 29.5], [2.25, 6.11, 29.51], [0.23, 4.17, 28.33], [7.23, 7.06, 28.18], [3.79, 5.69, 27.74], [7.53, 5.58, 27.26], [1.76, 5.77, 26.79], [5.75, 5.28, 26.7], [3.97, 4.2, 45.22], [3.58, 7.11, 45.22], [3.77, 1.88, 44.2], [7.55, 1.88, 44.24], [1.57, 2.17, 43.36], [5.97, 1.6, 43.36], [4.16, 3.49, 42.46], [3.38, 0.29, 42.47], [5.66, 0.0, 41.55], [5.66, 3.78, 41.52], [1.56, 1.47, 40.55], [5.99, 2.31, 40.54], [4.08, 0.43, 39.73], [3.46, 3.35, 39.72], [0.0, 1.89, 38.73], [3.78, 1.89, 38.73], [5.23, 2.2, 37.73], [2.32, 1.58, 37.73], [4.21, 7.25, 36.96], [3.35, 4.08, 36.96], [5.66, 3.78, 35.96], [5.66, 0.0, 35.97], [5.35, 1.46, 34.97], [2.19, 2.32, 34.96], [4.08, 4.21, 34.2], [3.46, 7.12, 34.19], [3.78, 1.89, 33.2], [0.0, 1.89, 33.19], [1.46, 2.2, 32.2], [6.1, 1.58, 32.2], [4.16, 3.43, 31.36], [3.41, 0.37, 31.36], [5.66, 0.0, 30.4], [5.66, 3.78, 30.44], [1.52, 1.45, 29.51], [6.01, 2.3, 29.5], [4.1, 0.49, 28.18], [3.54, 3.38, 28.33], [7.54, 1.86, 27.74], [3.79, 1.97, 27.25], [5.57, 2.28, 26.7], [2.02, 1.78, 26.79]], "relaxed_positions_A": [[5.66, 3.78, 6.62], [7.52, 7.55, 8.19], [5.66, 6.03, 8.07], [7.4, 3.78, 7.91], [5.66, 1.52, 8.07], [3.81, 7.55, 8.19], [1.88, 5.67, 7.92], [3.93, 3.77, 7.91], [1.89, 1.88, 7.92], [5.66, 5.68, 9.93], [7.55, 5.67, 9.91], [5.66, 7.55, 10.19], [5.66, 1.86, 9.93], [7.55, 1.87, 9.9], [5.66, 3.77, 9.7], [1.89, 5.62, 9.85], [3.77, 5.67, 9.9], [1.89, 0.0, 9.89], [1.89, 1.93, 9.85], [3.77, 1.87, 9.91], [1.89, 3.77, 9.99], [0.03, 0.0, 11.83], [5.66, 5.54, 11.8], [0.01, 3.78, 11.8], [5.66, 2.01, 11.8], [3.74, 0.0, 11.83], [1.89, 5.69, 11.8], [3.76, 3.78, 11.79], [1.89, 1.85, 11.8], [5.66, 5.66, 13.69], [0.0, 5.66, 13.69], [5.66, 0.0, 13.69], [5.66, 1.89, 13.69], [0.0, 1.89, 13.69], [5.66, 3.77, 13.69], [1.89, 5.66, 13.69], [3.77, 5.66, 13.69], [1.89, 0.0, 13.69], [1.89, 1.89, 13.69], [3.77, 1.89, 13.69], [1.89, 3.77, 13.69], [0.0, 0.0, 15.58], [5.66, 5.66, 15.58], [0.0, 3.77, 15.58], [5.66, 1.89, 15.58], [3.77, 0.0, 15.58], [1.89, 5.66, 15.58], [3.77, 3.77, 15.58], [1.89, 1.89, 15.58], [5.66, 5.66, 17.47], [0.0, 5.66, 17.47], [5.66, 0.0, 17.47], [5.66, 1.89, 17.47], [0.0, 1.89, 17.47], [5.66, 3.77, 17.47], [1.89, 5.66, 17.47], [3.77, 5.66, 17.47], [1.89, 0.0, 17.47], [1.89, 1.89, 17.47], [3.77, 1.89, 17.47], [1.89, 3.77, 17.47], [0.0, 0.0, 19.35], [5.66, 5.66, 19.35], [0.0, 3.77, 19.35], [5.66, 1.89, 19.35], [3.77, 0.0, 19.35], [1.89, 5.66, 19.35], [3.77, 3.77, 19.35], [1.89, 1.89, 19.35], [5.67, 5.63, 21.26], [7.54, 5.68, 21.21], [5.66, 0.0, 21.38], [5.65, 1.92, 21.26], [7.54, 1.87, 21.3], [5.67, 3.77, 21.14], [1.87, 5.67, 21.22], [3.78, 5.66, 21.3], [1.89, 7.55, 21.2], [1.9, 1.88, 21.22], [3.78, 1.88, 21.21], [1.88, 3.77, 21.22], [0.07, 7.54, 23.15], [5.76, 5.39, 23.23], [0.09, 3.75, 23.13], [5.56, 2.16, 23.23], [3.7, 0.01, 23.16], [1.81, 5.67, 23.09], [3.69, 3.8, 23.13], [1.97, 1.88, 23.09], [5.6, 5.82, 25.0], [7.51, 5.59, 25.21], [5.66, 0.0, 24.78], [5.72, 1.73, 25.0], [7.51, 1.97, 24.97], [1.95, 5.65, 24.98], [3.81, 5.59, 24.97], [1.89, 0.0, 24.76], [1.82, 1.9, 24.98], [3.81, 1.95, 25.21], [1.89, 3.77, 24.79], [0.19, 0.43, 45.19], [7.36, 3.33, 45.19], [7.55, 5.66, 44.17], [3.77, 5.65, 44.21], [5.35, 5.94, 43.33], [2.2, 5.38, 43.33], [0.39, 7.26, 42.44], [7.16, 4.06, 42.44], [1.89, 3.77, 41.52], [1.89, -0.0, 41.49], [5.33, 5.24, 40.52], [2.21, 6.08, 40.51], [0.3, 4.21, 39.7], [7.24, 7.12, 39.69], [3.78, 5.66, 38.7], [0.0, 5.66, 38.7], [1.46, 5.97, 37.71], [6.1, 5.36, 37.7], [0.43, 3.47, 36.93], [7.12, 0.31, 36.93], [1.89, 0.0, 35.93], [1.89, 3.77, 35.94], [1.58, 5.23, 34.94], [5.96, 6.1, 34.93], [0.3, 0.43, 34.17], [7.24, 3.34, 34.16], [0.0, 5.66, 33.17], [3.78, 5.66, 33.17], [5.23, 5.97, 32.17], [2.32, 5.36, 32.17], [0.37, 7.19, 31.37], [7.17, 4.12, 31.36], [1.89, 3.78, 30.32], [1.89, 0.0, 30.47], [5.31, 5.25, 29.5], [2.25, 6.11, 29.5], [0.24, 4.17, 28.36], [7.23, 7.07, 28.22], [3.78, 5.69, 27.72], [7.53, 5.58, 27.28], [1.75, 5.78, 26.8], [5.76, 5.27, 26.72], [3.97, 4.2, 45.19], [3.58, 7.1, 45.19], [3.77, 1.88, 44.17], [7.55, 1.88, 44.21], [1.57, 2.16, 43.33], [5.97, 1.6, 43.33], [4.16, 3.48, 42.44], [3.38, 0.29, 42.44], [5.66, -0.0, 41.52], [5.66, 3.77, 41.49], [1.56, 1.46, 40.52], [5.99, 2.31, 40.51], [4.08, 0.43, 39.7], [3.46, 3.34, 39.69], [0.0, 1.89, 38.7], [3.78, 1.89, 38.7], [5.23, 2.19, 37.71], [2.32, 1.58, 37.7], [4.21, 7.24, 36.93], [3.35, 4.08, 36.93], [5.66, 3.78, 35.93], [5.66, -0.0, 35.94], [5.35, 1.45, 34.94], [2.19, 2.32, 34.93], [4.08, 4.21, 34.17], [3.46, 7.12, 34.16], [3.78, 1.89, 33.17], [0.0, 1.89, 33.17], [1.46, 2.19, 32.17], [6.1, 1.58, 32.17], [4.16, 3.43, 31.36], [3.41, 0.36, 31.36], [5.66, 0.0, 30.34], [5.66, 3.78, 30.43], [1.52, 1.44, 29.5], [6.01, 2.3, 29.5], [4.1, 0.48, 28.22], [3.54, 3.38, 28.35], [7.54, 1.86, 27.72], [3.8, 1.97, 27.28], [5.57, 2.28, 26.72], [2.03, 1.77, 26.8]], "largest_force_eV_per_A": 0.024}, "notes_on_the_results": {"warnings": ["LaAlO₃'s bare levels, and so the dipole, are those of its partly filled plane, and may be far from a real surface's. So may the line-up, where the crystals hardly bond.", "In the slab of CaWO₄, the elements' potentials have shifted from the bulk's by amounts that differ by 0.39 eV, and their mean places its edges."]}, "run_times": ["structure search with the learned potential PET-MAD and D3 (184 atoms): 695 s on 16 vCPUs (AMD EPYC).", "r²SCAN+rVV10 potentials and edges of a bulk crystal in our DFT code, 2 runs (5 to 12 atoms): 4 to 8 s each on 16 vCPUs (AMD EPYC, Intel Xeon).", "HSE06 band edges of a bulk crystal in our DFT code, 2 runs (5 to 12 atoms): 5 to 14 s each on 16 vCPUs (AMD EPYC).", "r²SCAN+rVV10 relaxation of a slab in our DFT code, 7 runs (84 to 184 atoms): 43 to 635 s each on 16 vCPUs (AMD EPYC).", "r²SCAN+rVV10 single point of a slab in our DFT code, 7 runs (84 to 184 atoms): 64 to 358 s each on 16 vCPUs (AMD EPYC, Intel Xeon)."]}